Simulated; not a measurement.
{"material": "P3₁21 Te(10-10) on Fd-3m La₂Hf₂O₇(110)", "family": "junctions of semiconductors and insulators", "design": {"substrate": "La2Hf2O7", "film": "Te", "fit": 1}, "method": "One abrupt interface between two stoichiometric slabs in vacuum, at 0 K, with the film strained to the substrate. Indices are on the axes of each space group's standard setting. Each crystal was relaxed beforehand in r²SCAN+rVV10 in VASP. The learned potential PET-MAD ranked its faces and endings, and with D3 chose the arrangement, and but for magnetic metals and some other magnets set the film's thinning and inner displacements and each slab's far face, which DFT holds as they are. r²SCAN+rVV10 in our DFT code (PAW, 480 eV, dipole correction) relaxed up to 6 Å on each side of the interface, and the same atoms of each slab alone, for up to three pairs of endings. The values are those of the pair with the highest work of separation less the cost of its two cuts, which is the potential's less what the bare slabs gain in DFT. Band edges are those of the unstrained bulk crystals in HSE06, plus any spin–orbit shift from r²SCAN in VASP, lined up by the atoms' potentials in each slab's middle, and followed to the interface along any field there.", "check_against_measurements": {"summary": "The valence offsets were compared with published measurements on 103 pairs, whatever face was measured, and the conduction offsets on 40, many of them derived from measured gaps. They were 0.91 and 0.93 eV off (root mean square). Half of the valence offsets were within 0.38 eV, but 19 missed by over 1 eV, and the worst by 3.9 eV. Sorted afterwards, those with a face that is said to be made neutral by a partly filled plane, or with a warning of a field, did no better than predicting no change, and those with a gap of over 6 eV were about 1.2 eV off. The work and the dipole are unchecked. About a fifth of the library was added after this comparison: most of its magnets, ordered alloys and semimetals, every crystal of over 24 atoms, and those with Pr, Nd or a noble gas.", "properties": {"valence offset": {"bar": "missed, with a mean error in a change of 0.92 eV, against a bar of 0.35 and 1.76 for predicting no change", "least_change_taken_as_resolved": "0.95 eV"}, "conduction offset": {"bar": "missed, with a mean error in a change of 0.70 eV, against a bar of 0.35 and 1.42 for predicting no change", "least_change_taken_as_resolved": "0.95 eV"}}}, "known_limit": "Our DFT code often warns that a k-mesh, which is shifted off Γ, lacks the crystal's symmetry. For 107 bulk crystals with that warning, the HSE06 gaps were within 0.1 eV of VASP's. Its effect on the slabs is untested.", "warnings": ["Nothing tests how far the two crystals would react in time, or whether this interface could be grown. Other faces, endings or oxygen contents can give very different values."], "caution": "Some of these results are doubtful; see the notes after them.", "substrate": {"formula": "La2Hf2O7", "space_group": "Fd-3m", "lattice_lengths_A": [10.736, 10.736, 10.736], "face": "(110)", "cells_in_the_ending": 1, "outer_planes_before_relaxing": "O₂, LaHf at 0.3 Å, O₂ at 0.7 Å, La₂Hf₂O₆ at 2.2 Å (the cut goes through a plane of O₄, and leaves it partly filled, with O₂)", "on_the_relaxed_bare_face": "each element's outermost atom lies at a depth of 0.0 Å for O, 0.2 Å for La and 0.3 Å for Hf", "hse06_gap_eV": 5.9, "r2scan_rvv10_gap_without_spin_orbit_coupling_eV": 4.76, "spin_orbit_coupling_included": true, "bare_ionisation_energy_eV": 6.66, "bare_electron_affinity_eV": 0.76}, "film": {"formula": "Te", "space_group": "P3_121", "lattice_lengths_A": [4.467, 4.467, 5.95], "face": "(10-10)", "cells_in_the_ending": 1, "outer_planes_before_relaxing": "Te, Te at 1.0 Å, Te at 2.1 Å", "note": "The lattice lengths are the unstrained crystal's, and the bare levels the strained film's.", "hse06_gap_eV": 0.41, "r2scan_rvv10_gap_without_spin_orbit_coupling_eV": 0.34, "spin_orbit_coupling_included": true, "bare_ionisation_energy_eV": 4.75, "bare_electron_affinity_eV": 4.33}, "fit": "3 cells of Te(10-10) on 1 of La₂Hf₂O₇(110), with [1-21-3] along [1-10], in 81.5 Å² and 164 atoms; the film is strained by +4.2% and −1.9% in the plane and −2.4% along its normal", "values": {"valence_offset_eV": 2.04, "conduction_offset_eV": -3.46, "work_of_separation_J_per_m2": 0.3, "shortest_distance_across_A": 2.8, "interface_dipole_eV": 0.12, "alignment": "straddling (type I), with the lower conduction edge in Te and the higher valence edge in Te"}, "standard_errors": {}, "definitions": {"valence_offset_eV": "The film's valence edge less the substrate's.", "conduction_offset_eV": "The film's conduction edge less the substrate's.", "work_of_separation_J_per_m2": "The energy to part the interface into two relaxed slabs, with the film still strained.", "shortest_distance_across_A": "The shortest distance between an atom of the substrate and one of the film.", "interface_dipole_eV": "How far joining raises the film's levels against the substrate's, from where a common vacuum level puts them."}, "search": ["the learned potential PET-MAD, with D3's dispersion, relaxed 32 placings, and has a work of separation of 0.38 J/m² for this one", "La₂Hf₂O₇ ends, before relaxing and in one cell of its face, in O₂, LaHf at 0.3 Å, O₂ at 0.7 Å, La₂Hf₂O₆ at 2.2 Å (the cut goes through a plane of O₄, and leaves it partly filled, with O₂)", "Te ends, before relaxing and in one cell of its face, in Te, Te at 1.0 Å, Te at 2.1 Å", "Te is chiral, and the search may have laid it in either hand"], "other_endings": [], "bonding": "shortest distance across 2.80 Å (Te–O, the film's atom first); contacts within 1.17 times their covalent radii and 0.7 Å of both atoms' shortest: Te–Hf 1.2 per nm² at 2.97 Å, Te–La 2.5 per nm² at 3.63–3.74 Å", "structure": {"cell_A": [[7.592, 0.0, 0.0], [0.0, 10.736, 0.0], [0.0, 0.0, 56.0]], "symbols": "O O La Hf O O La La Hf Hf O O O O O O O O O O La La Hf Hf O O O O La La Hf Hf O O O O O O O O O O La La Hf Hf O O O O La La Hf Hf O O O O O O O O O O La La Hf Hf O O O O La La Hf Hf O O O O O O O O O O La La Hf Hf O O O O La La Hf Hf O O O O O O O O La Hf O O Te Te Te Te Te Te Te Te Te Te Te Te Te Te Te Te Te Te Te Te Te Te Te Te Te Te Te Te Te Te Te Te Te Te Te Te Te Te Te Te Te Te Te Te Te Te Te Te Te Te Te Te Te Te", "substrate_atoms": 110, "positions_from_the_learned_potential_A": [[5.9, 8.11, 6.77], [1.69, 8.11, 6.77], [3.79, 9.57, 6.98], [7.59, 9.23, 7.11], [1.48, 0.01, 7.33], [6.12, 0.01, 7.32], [1.92, 6.7, 8.74], [5.67, 6.7, 8.74], [1.8, 1.2, 8.93], [5.79, 1.2, 8.93], [3.79, 8.3, 8.79], [0.0, 5.51, 8.87], [0.0, 2.12, 8.86], [3.8, 0.72, 8.6], [0.0, 8.55, 8.92], [3.8, 5.18, 8.85], [1.58, 10.7, 10.43], [2.26, 2.7, 10.29], [5.34, 2.7, 10.29], [6.01, 10.7, 10.43], [7.59, 4.04, 10.59], [3.8, 9.26, 10.83], [7.59, 9.32, 10.82], [3.79, 4.1, 10.62], [6.01, 8.07, 11.1], [5.35, 5.36, 11.12], [2.24, 5.36, 11.11], [1.58, 8.07, 11.11], [5.69, 1.34, 12.64], [1.9, 1.34, 12.64], [5.69, 6.71, 12.64], [1.9, 6.71, 12.64], [7.59, 2.68, 12.64], [3.8, 10.74, 12.64], [3.8, 7.57, 12.64], [0.0, 5.85, 12.64], [3.8, 3.16, 12.64], [0.0, 10.26, 12.64], [5.35, 5.37, 14.2], [6.03, 8.05, 14.2], [1.56, 8.05, 14.2], [2.24, 5.37, 14.2], [3.8, 9.39, 14.54], [0.0, 4.03, 14.54], [3.8, 4.03, 14.54], [0.0, 9.39, 14.54], [2.24, 2.68, 14.88], [1.56, 10.74, 14.88], [6.03, 10.74, 14.88], [5.35, 2.68, 14.88], [1.9, 6.71, 16.43], [5.69, 6.71, 16.43], [1.9, 1.34, 16.43], [5.69, 1.34, 16.43], [3.8, 8.05, 16.43], [0.0, 5.37, 16.43], [0.0, 2.2, 16.43], [3.8, 0.48, 16.43], [0.0, 8.53, 16.43], [3.8, 4.89, 16.43], [1.56, 0.0, 17.99], [2.24, 2.68, 17.99], [5.35, 2.68, 17.99], [6.03, 0.0, 17.99], [0.0, 4.03, 18.33], [3.8, 9.39, 18.33], [0.0, 9.39, 18.33], [3.8, 4.03, 18.33], [6.03, 8.05, 18.67], [5.35, 5.37, 18.67], [2.24, 5.37, 18.67], [1.56, 8.05, 18.67], [5.65, 1.45, 20.25], [1.93, 1.43, 20.23], [5.71, 6.66, 20.22], [1.89, 6.66, 20.23], [7.59, 2.73, 20.27], [3.79, 0.03, 20.2], [3.8, 7.56, 20.21], [0.0, 5.87, 20.17], [3.79, 3.18, 20.25], [0.0, 10.28, 20.22], [5.36, 5.34, 21.75], [6.03, 8.06, 21.75], [1.56, 8.07, 21.72], [2.23, 5.34, 21.75], [3.78, 9.24, 21.99], [0.01, 4.03, 22.35], [3.8, 4.11, 22.3], [0.0, 9.33, 22.04], [2.25, 2.71, 22.58], [1.61, 10.7, 22.43], [5.98, 10.7, 22.43], [5.34, 2.71, 22.56], [1.93, 6.71, 24.21], [5.68, 6.76, 24.09], [1.81, 1.2, 23.94], [5.77, 1.2, 23.94], [3.77, 8.29, 24.02], [0.01, 5.5, 24.04], [7.59, 2.13, 24.0], [3.79, 0.82, 24.32], [0.03, 8.54, 23.94], [3.81, 5.18, 24.04], [1.46, 0.01, 25.52], [6.14, 10.73, 25.5], [3.76, 9.57, 25.95], [0.0, 9.27, 25.78], [5.86, 8.08, 26.0], [1.75, 8.14, 26.07], [2.44, 7.98, 49.23], [3.17, 10.52, 48.37], [5.84, 10.33, 47.29], [1.25, 9.76, 45.42], [4.49, 8.77, 44.45], [4.64, 1.41, 43.45], [2.53, 7.97, 41.66], [3.22, 10.56, 40.67], [5.9, 10.35, 39.67], [1.26, 9.76, 37.88], [4.49, 8.77, 36.89], [4.64, 1.41, 35.89], [2.53, 7.97, 34.1], [3.22, 10.56, 33.12], [5.9, 10.36, 32.16], [1.35, 9.87, 30.39], [4.43, 8.82, 29.34], [4.59, 1.57, 28.23], [4.97, 4.4, 49.23], [5.7, 6.95, 48.37], [0.78, 6.75, 47.29], [3.78, 6.18, 45.42], [7.02, 5.2, 44.45], [7.17, 8.57, 43.45], [5.06, 4.39, 41.66], [5.75, 6.98, 40.67], [0.84, 6.78, 39.67], [3.79, 6.18, 37.88], [7.02, 5.2, 36.89], [7.17, 8.57, 35.89], [5.06, 4.39, 34.1], [5.75, 6.98, 33.12], [0.84, 6.78, 32.15], [3.77, 6.16, 30.18], [7.02, 5.16, 29.17], [7.21, 8.53, 28.63], [7.5, 0.82, 49.23], [0.64, 3.37, 48.37], [3.31, 3.17, 47.29], [6.31, 2.6, 45.42], [1.95, 1.62, 44.45], [2.1, 4.99, 43.45], [7.59, 0.81, 41.66], [0.69, 3.41, 40.67], [3.37, 3.2, 39.67], [6.32, 2.6, 37.88], [1.95, 1.62, 36.89], [2.1, 4.99, 35.89], [7.59, 0.81, 34.1], [0.69, 3.41, 33.12], [3.37, 3.21, 32.12], [6.4, 2.58, 30.21], [1.96, 1.69, 29.18], [2.07, 4.98, 28.23]], "relaxed_positions_A": [[5.9, 8.11, 6.77], [1.69, 8.11, 6.77], [3.79, 9.57, 6.98], [7.59, 9.23, 7.11], [1.48, 0.01, 7.33], [6.12, 0.01, 7.32], [1.92, 6.7, 8.74], [5.67, 6.7, 8.74], [1.8, 1.2, 8.93], [5.79, 1.2, 8.93], [3.79, 8.3, 8.79], [0.0, 5.51, 8.87], [0.0, 2.12, 8.86], [3.8, 0.72, 8.6], [0.0, 8.55, 8.92], [3.8, 5.18, 8.85], [1.58, 10.7, 10.43], [2.26, 2.7, 10.29], [5.34, 2.7, 10.29], [6.01, 10.7, 10.43], [7.59, 4.04, 10.59], [3.8, 9.26, 10.83], [7.59, 9.32, 10.82], [3.79, 4.1, 10.62], [6.01, 8.07, 11.1], [5.35, 5.36, 11.12], [2.24, 5.36, 11.11], [1.58, 8.07, 11.11], [5.69, 1.34, 12.64], [1.9, 1.34, 12.64], [5.69, 6.71, 12.64], [1.9, 6.71, 12.64], [7.59, 2.68, 12.64], [3.8, 10.74, 12.64], [3.8, 7.57, 12.64], [0.0, 5.85, 12.64], [3.8, 3.16, 12.64], [0.0, 10.26, 12.64], [5.35, 5.37, 14.2], [6.03, 8.05, 14.2], [1.56, 8.05, 14.2], [2.24, 5.37, 14.2], [3.8, 9.39, 14.54], [0.0, 4.03, 14.54], [3.8, 4.03, 14.54], [0.0, 9.39, 14.54], [2.24, 2.68, 14.88], [1.56, 10.74, 14.88], [6.03, 10.74, 14.88], [5.35, 2.68, 14.88], [1.9, 6.71, 16.43], [5.69, 6.71, 16.43], [1.9, 1.34, 16.43], [5.69, 1.34, 16.43], [3.8, 8.05, 16.43], [0.0, 5.37, 16.43], [0.0, 2.2, 16.43], [3.8, 0.48, 16.43], [0.0, 8.53, 16.43], [3.8, 4.89, 16.43], [1.56, 0.0, 17.99], [2.24, 2.68, 17.99], [5.35, 2.68, 17.99], [6.03, 0.0, 17.99], [0.0, 4.03, 18.33], [3.8, 9.39, 18.33], [0.0, 9.39, 18.33], [3.8, 4.03, 18.33], [6.03, 8.05, 18.67], [5.35, 5.37, 18.67], [2.24, 5.37, 18.67], [1.56, 8.05, 18.67], [5.66, 1.43, 20.22], [1.92, 1.43, 20.21], [5.71, 6.66, 20.22], [1.89, 6.66, 20.22], [7.59, 2.73, 20.28], [3.79, 0.03, 20.22], [3.8, 7.56, 20.22], [0.0, 5.87, 20.19], [3.79, 3.19, 20.27], [-0.0, 10.29, 20.23], [5.37, 5.35, 21.77], [6.03, 8.05, 21.76], [1.56, 8.06, 21.74], [2.23, 5.36, 21.78], [3.79, 9.25, 22.0], [0.0, 4.02, 22.34], [3.8, 4.12, 22.3], [0.0, 9.33, 22.02], [2.25, 2.72, 22.58], [1.6, 10.7, 22.45], [5.98, 10.7, 22.45], [5.34, 2.71, 22.58], [1.92, 6.72, 24.13], [5.68, 6.73, 24.1], [1.81, 1.22, 23.93], [5.77, 1.21, 23.94], [3.79, 8.29, 24.06], [0.01, 5.5, 24.05], [7.59, 2.13, 24.02], [3.79, 0.82, 24.33], [0.01, 8.55, 23.94], [3.8, 5.18, 24.05], [1.47, 0.03, 25.54], [6.13, 10.74, 25.52], [3.74, 9.58, 25.93], [0.01, 9.29, 25.74], [5.91, 8.08, 26.09], [1.72, 8.15, 26.1], [2.46, 7.95, 49.23], [3.2, 10.5, 48.36], [5.86, 10.3, 47.29], [1.27, 9.73, 45.41], [4.51, 8.75, 44.44], [4.66, 1.38, 43.44], [2.55, 7.95, 41.66], [3.24, 10.54, 40.67], [5.93, 10.33, 39.67], [1.29, 9.74, 37.88], [4.51, 8.75, 36.89], [4.66, 1.38, 35.89], [2.55, 7.95, 34.1], [3.24, 10.54, 33.11], [5.95, 10.33, 32.16], [1.32, 9.75, 30.37], [4.37, 8.85, 29.42], [4.6, 1.57, 28.33], [5.0, 4.37, 49.23], [5.73, 6.92, 48.36], [0.8, 6.72, 47.29], [3.8, 6.15, 45.41], [7.04, 5.17, 44.44], [7.19, 8.54, 43.44], [5.08, 4.37, 41.66], [5.78, 6.96, 40.67], [0.86, 6.75, 39.67], [3.82, 6.16, 37.88], [7.04, 5.17, 36.89], [7.19, 8.54, 35.89], [5.08, 4.37, 34.1], [5.78, 6.96, 33.11], [0.88, 6.74, 32.14], [3.76, 6.12, 30.22], [6.99, 5.21, 29.28], [7.13, 8.51, 28.57], [7.53, 0.79, 49.23], [0.67, 3.34, 48.36], [3.33, 3.14, 47.29], [6.33, 2.57, 45.41], [1.98, 1.59, 44.44], [2.13, 4.96, 43.44], [7.61, 0.79, 41.66], [0.71, 3.38, 40.67], [3.4, 3.17, 39.67], [6.35, 2.58, 37.88], [1.98, 1.59, 36.89], [2.13, 4.96, 35.89], [7.61, 0.79, 34.1], [0.71, 3.38, 33.11], [3.42, 3.16, 32.12], [6.38, 2.57, 30.27], [1.94, 1.69, 29.3], [2.05, 5.02, 28.31]], "largest_force_eV_per_A": 0.058}, "notes_on_the_results": {"warnings": ["La₂Hf₂O₇'s bare levels, and so the dipole, are those of its partly filled plane, and may be far from a real surface's. So may the line-up, where the crystals hardly bond."]}, "run_times": ["structure search with the learned potential PET-MAD and D3 (164 atoms): 361 s on 16 vCPUs (AMD EPYC).", "r²SCAN+rVV10 potentials and edges of a bulk crystal in our DFT code, 2 runs (3 to 22 atoms): 4 to 9 s each on 16 vCPUs (AMD EPYC).", "HSE06 band edges of a bulk crystal in our DFT code (22 atoms): 20 s on 60 vCPUs (AMD EPYC).", "HSE06 band edges of a bulk crystal in our DFT code (3 atoms): 7 s on 16 vCPUs (AMD EPYC).", "r²SCAN+rVV10 relaxation of a slab in our DFT code, 3 runs (54 to 164 atoms): 85 to 1,105 s each on 16 vCPUs (AMD EPYC, Intel Xeon).", "r²SCAN+rVV10 single point of a slab in our DFT code, 3 runs (54 to 164 atoms): 42 to 439 s each on 16 vCPUs (AMD EPYC)."]}